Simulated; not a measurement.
{"series": "Core-level shifts of the host's atoms around a guest on a site of Sb next to a vacancy of Sb in zinc-blende GaSb", "what_changes": "the guest and the charge, and with them at times the shape or the kind of site", "about": "These values are gathered from the members' own records, and the series may have further members that aren't given here. A pair of members is compared in the methods that have both. The methods disagree on it if two put it in opposite orders, each by more than any stated margin, and it's otherwise too close to tell if one is within that margin. Signs are counted likewise. A percentage is null where the mean size is within the margin. Agreement between methods doesn't show that they're right.", "quantities": [{"quantity": "the Ga 2p shift of the defect's own Ga, or else of the one whose bonds it changes most, or if our count of bonds finds none, of the one within 5.5 Å that has the largest initial-state shift, against its own site in the perfect crystal (or, if it's on none, the mean of the sites), in eV", "methods_and_checks": ["Each is a ΔSCF shift in VASP, with a whole core hole, on r²SCAN's structure in a cell of 216 sites, and is positive for a higher binding energy. A small v is a vacancy. This method missed its lab check: r²SCAN's shifts of hosts' atoms were a mean 56% off those measured for the same bonds at surfaces, at interfaces and in films, mostly too large at charged defects and too small at neutral ones, and its shifts of guests were 89% off. That of Si–H in silicon had the wrong sign, and no metal's line was checked. With one k-point, atoms that should be alike beside a deep defect in silicon can differ in their places and shifts, and the most shifted of them is the one given. This host's narrow gap probably gives it the same error."], "members": [{"member": "Si_Sb–v_Sb(+2)", "note": "The Ga is on or near a site of its own, 2.4 Å from the nearest part of the defect, and has 1 Si at 2.39 Å and 2 Sb at 2.64 Å. With the hole the lowest empty level lies only 0.19 eV in r²SCAN and 0.13 eV in PBEsol above the highest filled one, at this k-point. So some charge may have fallen towards that hole, or another final state may lie close by, and this shift is less sure.", "r²SCAN": 0.47, "HSE06": 0.6, "PBEsol": 0.42}, {"member": "Si_Sb–v_Sb(0)", "note": "The Ga is on or near a site of its own, 2.4 Å from the nearest part of the defect, and has 1 Si at 2.39 Å and 2 Sb at 2.64 Å. With the hole the lowest empty level lies only 0.19 eV in r²SCAN and 0.13 eV in PBEsol above the highest filled one, at this k-point. So some charge may have fallen towards that hole, or another final state may lie close by, and this shift is less sure.", "r²SCAN": 0.23, "HSE06": 0.31, "PBEsol": 0.18}], "agreement": {"margin": 0.1, "all methods": {"on_each_member's_sign": {"agree": 2, "disagree": 0}, "on_each_pair's_order": {"agree": 1, "disagree": 0}}, "HSE06 against r²SCAN": {"on_each_member's_sign": {"agree": 2, "disagree": 0}, "on_each_pair's_order": {"agree": 1, "disagree": 0}, "mean_difference": 0.105, "mean_absolute_difference_as_percent_of_the_mean_size": 30.0, "mean_absolute_difference_in_changes_between_members_as_percent_of_their_mean_size": 20.8}, "PBEsol against r²SCAN": {"on_each_member's_sign": {"agree": 2, "disagree": 0}, "on_each_pair's_order": {"agree": 1, "disagree": 0}, "mean_difference": -0.05, "mean_absolute_difference_as_percent_of_the_mean_size": 14.3, "mean_absolute_difference_in_changes_between_members_as_percent_of_their_mean_size": 0.0}}}, {"quantity": "the Sb 3d shift of the defect's own Sb, or else of the one whose bonds it changes most, or if our count of bonds finds none, of the one within 5.5 Å that has the largest initial-state shift, against its own site in the perfect crystal (or, if it's on none, the mean of the sites), in eV", "methods_and_checks": ["Each is a ΔSCF shift in VASP, with a whole core hole, on r²SCAN's structure in a cell of 216 sites, and is positive for a higher binding energy. A small v is a vacancy. This method missed its lab check: r²SCAN's shifts of hosts' atoms were a mean 56% off those measured for the same bonds at surfaces, at interfaces and in films, mostly too large at charged defects and too small at neutral ones, and its shifts of guests were 89% off. That of Si–H in silicon had the wrong sign, and no metal's line was checked. With one k-point, atoms that should be alike beside a deep defect in silicon can differ in their places and shifts, and the most shifted of them is the one given. This host's narrow gap probably gives it the same error."], "members": [{"member": "Si_Sb–v_Sb(+2)", "note": "The Sb is on or near a site of its own, 4.4 Å from the nearest part of the defect, and has 4 Ga at 2.60 to 2.69 Å. It was chosen for its initial-state shift.", "r²SCAN": 0.48, "HSE06": 0.5, "PBEsol": 0.44}, {"member": "Si_Sb–v_Sb(0)", "note": "The Sb is on or near a site of its own, 4.4 Å from the nearest part of the defect, and has 4 Ga at 2.61 to 2.68 Å. It was chosen for its initial-state shift.", "r²SCAN": 0.12, "HSE06": 0.13, "PBEsol": 0.09}], "agreement": {"margin": 0.1, "all methods": {"on_each_member's_sign": {"agree": 1, "disagree": 0, "too_close_to_tell": 1}, "on_each_pair's_order": {"agree": 1, "disagree": 0}}, "HSE06 against r²SCAN": {"on_each_member's_sign": {"agree": 2, "disagree": 0}, "on_each_pair's_order": {"agree": 1, "disagree": 0}, "mean_difference": 0.015, "mean_absolute_difference_as_percent_of_the_mean_size": 5.0, "mean_absolute_difference_in_changes_between_members_as_percent_of_their_mean_size": 2.8}, "PBEsol against r²SCAN": {"on_each_member's_sign": {"agree": 1, "disagree": 0, "too_close_to_tell": 1}, "on_each_pair's_order": {"agree": 1, "disagree": 0}, "mean_difference": -0.035, "mean_absolute_difference_as_percent_of_the_mean_size": 11.7, "mean_absolute_difference_in_changes_between_members_as_percent_of_their_mean_size": 2.8}}}]}